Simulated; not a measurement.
{"reaction": "MoOCl4 + Si(NH2)(OSiH3)3 → MoO(NH2)Cl3 + SiCl(OSiH3)3", "site": "Si(NH2)(OSiH3)3 stands for an amino group on oxide. The surface is silicon oxynitride.", "what": "Exchange. It breaks Mo–Cl and Si–N, and makes Mo–N and Si–Cl.", "about": "In area-selective deposition, unwanted growth often starts at a few sites or flaws of the surface that should stay bare. This is one first reaction at such a site, of a precursor, a fragment of one, an inhibitor, a co-reactant or a by-product. The second reactant is a small molecule that stands for one site of a surface, and its other groups only cap the bonds that would go on into the solid. It's free in the gas, so it lacks the solid's stiffness, crowding and neighbouring sites, and a cap that bends round and binds can set a value or a trend. Each molecule is taken as a monomer, though some dimerise, as many of Al's do. The entropies and rates are those of two free molecules, so they don't give a chance of sticking to a surface. The reaction was listed by rule, so the same pair may react faster in another way, and its molecules may never have been made. A complex may be held by a cap, and needn't be the lowest. Formulas show which atoms were joined at the start, and no multiple bonds.", "method": {"program": "PySCF 2.15.1, in Gaussian basis sets with density fitting. Elements beyond Kr have scalar-relativistic core potentials, and lighter ones no relativity.", "search": "The learned potential OrbMol-v2 searched each molecule's shapes, conformers and spins. It sought the path from random guesses with the bonds half made, and by drawing the free molecules together, and followed each saddle down on both sides. Isomers of one complex are taken to interconvert freely.", "structures": "The lowest few forms of each molecule and the lowest path's saddles were relaxed in ωB97X-D3(BJ), in def2-TZVP with def2-SVP on C and H. So were that path's intermediates, and the reactants' complex and the deepest one where the potential binds them by over 34 kJ/mol, in one whole spin. That functional also gave the harmonic vibrations (by finite differences), the dipoles, the Mayer bond orders and the Hirshfeld charges, whose free atoms are spherical, spin-restricted Hartree–Fock ones.", "energies": "Single points on those structures in def2-TZVPD, with no counterpoise correction. ωB97M-V is the main method, and each molecule has the spin that is lowest in it. Open shells are unrestricted, and so is a singlet saddle, pair's complex or molecule with a partly filled d shell, where ωB97X-D3(BJ) finds that lower. Those states were tested for stability only in that functional, from which the others start. The d⁰ molecules of Cr, Ru and Os were tested too, unless a doubt says otherwise, but are taken as open shells only where all four functionals prefer that by 8 kJ/mol or more, since exact exchange favours it. Other singlet molecules are restricted and untested. r²SCAN has no exact exchange, and usually puts barriers too low. Spin–orbit coupling is left out, but for the levels of free O, OH and halogen atoms, which are from separate first-order PBE0 runs in our DFT code.", "CCSD(T)": "On restricted Hartree–Fock orbitals with a frozen core, in def2-TZVPP, plus MP2's change on going to def2-QZVPP. It isn't extrapolated to a complete basis. Transition metals' outer s and p shells, and the d shells of Ga to Br and In to I, are correlated in these valence bases with no counterpoise correction, which overbinds their saddles and complexes (by up to 26 kJ/mol, or 39%, in a few tests in MP2).", "thermal_terms": "Ideal gases at 1 bar, of rigid rotors with unscaled harmonic vibrations, each in one conformer. The entropy of modes under about 100 cm⁻¹ is damped by Grimme's formula. All the methods share these terms.", "rates": "Transition-state theory from the free reactants over each saddle, with Eckart's tunnelling. That is in series with their meeting, as hard spheres 5 Å across, and with the products' parting, by detailed balance with such a meeting (or for a single product, with its falling apart at kT/h). They're forward rates, in the limit of high pressure, with any complex in a steady state. An error of 10 kJ/mol changes one eightfold at 300 °C. The shared entropies' error can be tenfold too, and isn't in the spread."}, "known_errors": ["Against measurements on small molecules, ωB97M-V missed three of our five marks. Its reaction enthalpies are off by 7 kJ/mol on average (8%) in 27 cases with no transition metal, which passed, and by 20 (24%) in 14 with one, which missed. Its 16 rates of abstraction are off threefold on average, which passed. Its 12 other rates are off twentyfold, and their changes between like cases by 106%, which missed. The worst are its only two of transition metals: Ti(NMe2)4 with NH3 is ten million times too slow, for no known reason, and Fe(CO)4 with H2, which changes spin, 20,000 times too fast. Its 20 activation energies are off by 7 kJ/mol (42%), which missed. In that order CCSD(T), which lacks that Ti case, is off by 6%, 16%, elevenfold, eightfold and 21%. Four more cases have no calculated rate. Nearly all the rates are of silanes and germanes, and none is of Mo, W, Ru, Rh or Ir, nor of an exchange between centres, a silylation, an addition to an oxo or a transfer of O.", "In 47 random cases with a rate, most of them small, a separate search from other random starts gave one over ten times higher in 1 (2%), by 300,000 times, and over ten times lower in 2.", "DFT refines only the potential's lowest saddle for a stage, unless that fails. ", "No site's model was checked against a measurement on a surface. So a small difference between two sites may be chance."], "molecules": {"MoOCl4": {"spin": "singlet", "reacting_bonds": ["Mo–Cl 2.27 Å, order 1.09"], "charges_e": ["Mo +0.82"], "dipole_D": 0.01, "symmetry_number": 4}, "Si(NH2)(OSiH3)3": {"spin": "singlet", "reacting_bonds": ["Si–N 1.70 Å, order 1.31"], "charges_e": ["Si +0.58"], "dipole_D": 1.16, "symmetry_number": 1}, "MoO(NH2)Cl3": {"spin": "singlet", "reacting_bonds": ["Mo–N 1.90 Å, order 1.32"], "charges_e": ["Mo +0.84"], "dipole_D": 4.81, "symmetry_number": 1}, "SiCl(OSiH3)3": {"spin": "singlet", "reacting_bonds": ["Si–Cl 2.06 Å, order 1.12"], "charges_e": ["Si +0.57"], "dipole_D": 0.12, "symmetry_number": 3}}, "reaction_enthalpy_at_298_K_kJ_mol": {"ωB97M-V": -16.3, "PW6B95-D3(BJ)": -7.5, "PBE0-D3(BJ)": -9.8, "r²SCAN-D4": -5.0, "CCSD(T)": -20.1, "range": "15.1 kJ/mol, 129% of their mean size", "signs": "agree"}, "of_which_zero_point_kJ_mol": -0.9, "reaction_entropy_at_298_K_J_mol_K": 19.0, "ωB97M-V_reaction_free_energy_at_1_bar_kJ_mol": {"100 °C": -22.8, "200 °C": -23.7, "300 °C": -24.4, "400 °C": -25.0}, "paths": [{"whole_spin": "singlet", "tries": 224, "path": "The lowest found. A lower one may exist.", "stages": [{"saddle_between": "the reactants' complex and the products' complex, by descents on the potential, whose saddle is like this one", "imaginary_mode_cm-1": "49i", "enthalpy_over_the_free_reactants_at_298_K_kJ_mol": {"ωB97M-V": 10.8, "PW6B95-D3(BJ)": 9.4, "PBE0-D3(BJ)": 12.5, "r²SCAN-D4": 23.0, "range": "13.6 kJ/mol, 98% of their mean size", "signs": "agree"}, "of_which_zero_point_kJ_mol": 12.4, "entropy_at_298_K_J_mol_K": -243.8, "parting": ["Mo–Cl 2.64 Å, order 0.52", "Si–N 1.92 Å, order 0.85"], "forming": ["Mo–N 2.14 Å, order 0.68", "Si–Cl 2.31 Å, order 0.63"], "charge_on_the_first_reactants_atoms_e": 0.12, "structure_Å": "Mo 0.00 0.00 0.00; Cl -1.58 -0.60 1.53; Cl -0.06 -1.90 -1.18; Cl -2.13 0.69 -1.40; Cl 1.08 1.23 -1.59; O 1.28 -0.17 1.00; N -0.69 1.94 0.59; H -0.16 2.66 0.11; H -0.57 2.07 1.59; Si -2.54 2.28 0.23; O -4.15 2.05 -0.10; Si -5.23 0.93 -0.62; H -4.89 -0.42 -0.09; H -5.26 0.88 -2.10; H -6.57 1.34 -0.12; O -2.73 2.39 1.88; Si -4.16 2.37 2.71; H -5.05 3.49 2.31; H -4.87 1.07 2.52; H -3.81 2.52 4.14; O -2.23 3.70 -0.51; Si -3.25 4.59 -1.46; H -3.75 3.78 -2.60; H -4.39 5.11 -0.67; H -2.45 5.73 -1.99"}], "lowest_complexes_found": [{"what": "the reactants' complex", "enthalpy_over_the_free_reactants_at_298_K_kJ_mol": {"ωB97M-V": -83.1, "PW6B95-D3(BJ)": -87.9, "PBE0-D3(BJ)": -81.2, "r²SCAN-D4": -73.7, "range": "14.2 kJ/mol, 17% of their mean size", "signs": "agree"}, "entropy_at_298_K_J_mol_K": -198.8, "parting": ["Mo–Cl 2.31 Å, order 0.99", "Si–N 1.76 Å, order 1.03"], "forming": ["Mo–N 2.44 Å, order 0.36", "Si–Cl 3.37 Å, order 0.06"], "charge_on_the_first_reactants_atoms_e": 0.0}]}], "rates": {"°C": [100, 200, 300, 400], "log10_rate_constant_cm3_per_molecule_and_s": {"ωB97M-V": [-20.6, -20.0, -19.6, -19.3], "PW6B95-D3(BJ)": [-20.4, -19.9, -19.5, -19.2], "PBE0-D3(BJ)": [-20.8, -20.2, -19.8, -19.4], "r²SCAN-D4": [-22.3, -21.4, -20.7, -20.3], "range": [1.9, 1.5, 1.2, 1.1]}, "ωB97M-V_log10_chance_per_collision": [-10.9, -10.4, -10.1, -9.8], "ωB97M-V_limited_at_300_°C_by": "a saddle", "ωB97M-V_tunnelling_factor_at_the_highest_saddle": [1.0, 1.0, 1.0, 1.0]}, "run_times": ["search over shapes, conformers and spins, with the learned potential OrbMol-v2, 4 runs (6 to 19 atoms): 31 to 65 s each on 4 vCPUs (AMD EPYC, Intel Xeon).", "ωB97X-D3(BJ) relaxations and vibrations, and single points in four functionals, in PySCF, 2 runs (6 to 8 atoms): 326 to 1,097 s each on 8 vCPUs (AMD EPYC, Intel Xeon).", "ωB97X-D3(BJ) relaxations and vibrations, and single points in four functionals, in PySCF, 2 runs (17 to 19 atoms): 846 to 1,183 s each on 16 vCPUs (AMD EPYC).", "search for a reaction's path, with the learned potential OrbMol-v2, 2 runs (25 atoms): 943 to 1,772 s each on 16 vCPUs (AMD EPYC, Intel Xeon).", "ωB97X-D3(BJ) saddle search and vibrations, and single points in four functionals, in PySCF (25 atoms): 4,224 s on 32 vCPUs (AMD EPYC).", "ωB97X-D3(BJ) relaxation of a complex, its vibrations, and single points in four functionals, in PySCF (25 atoms): 4,794 s on 32 vCPUs (AMD EPYC).", "CCSD(T) in a triple-zeta basis, and MP2 in that and a quadruple-zeta one, in PySCF (6 atoms): 504 s on 8 vCPUs (AMD EPYC).", "CCSD(T) in a triple-zeta basis, and MP2 in that and a quadruple-zeta one, in PySCF, 2 runs (17 to 19 atoms): 2,219 to 2,468 s each on 32 vCPUs (AMD EPYC).", "CCSD(T) in a triple-zeta basis, and MP2 in that and a quadruple-zeta one, in PySCF (8 atoms): 832 s on 16 vCPUs (Intel Xeon)."]}